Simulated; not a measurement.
{"property": "nucleation of a metal on a surface: a small cluster, flat against heaped", "metal": "Cu", "atoms": 5, "substrate": "monolayer MoTe₂", "series": ["Cu clusters on monolayer MoTe₂, by the number of atoms", "Clusters of 5 atoms on monolayer MoTe₂, by the metal", "Clusters of 5 Cu atoms, by the substrate"], "slab": "It's one free-standing layer. Its cell has 48 atoms.", "method": "Plane-wave PAW DFT, with a dipole correction, a 2×2 k-mesh and 0.03 eV of Gaussian smearing, from which the energies are extrapolated to none. r²SCAN+rVV10 (cutoff 450 eV) chose the structures. PBEsol (420 eV) and rev-vdW-DF2 (420 eV) relaxed those again wherever they give a value, with no wider search. Each of these has its own lattice constant. In the DFT code each final energy had a search for lower electronic states with collinear spins, which doesn't try every magnetic order. There is no spin–orbit, zero-point or thermal term, and no vibrations were calculated. The free atom is in each method's lowest state, which needn't be the real atom's.", "search": "The learned potentials PET-MAD-S v1.6.0 and PET-OMat-S v1.0.0 (with D3) and a third one relaxed 470 random, grown and altered starts, and any that split or came within 4.3 Å of its periodic image was dropped. r²SCAN+rVV10 at 450 eV on a 1×1 k-mesh shifted off Γ began to relax 21 of their low structures, and went on with 8, of which 3 had the full settings. A potential also chose some of the relaxations' steps, but every structure here ends on DFT's own forces (at most 0.06 eV/Å, or 0.08 in the other relaxed methods).", "definitions": "A cluster is heaped if an atom sits on top of others, or stands over 1.2 Å above one and clearly further from the slab, so an upright one counts. Any other is called flat, and can be tilted, puckered or even three-dimensional. Either may be a saddle. One under which a bond of the slab has parted counts apart, as reacted. Reactions, alloying and defects weren't searched for. But for their difference, the energies are of the lower of flat and heaped, and a positive binding is a gain.", "known_errors": "This method missed our own marks against measurements. In r²SCAN+rVV10, dimers' binding on metals had a median error of 47% (0.09 eV; always guessing the measured median gives 34%), too strong in 6 of 14, with the right sign in 10 of 11 changes over 0.1 eV. Lone atoms' binding, nearly all on metals, had a median error of 26% (0.53 eV; always guessing the measured median gives 15%), too strong in 21 of 26, with the right sign in 48 of 62 changes over 0.1 eV. Whether the flat cluster of six is the lower gave the observed wetting in 50 of 59 pairs, and wrongly said 'wets' in 9 and 'does not wet' in 0, while guessing that metals alone are wetted gets 50. No nitride, silica or passivated face was among these. A search of twice the effort from another seed, on 25 random pairs of this sort, ended over 0.1 eV lower for 8 of 129 structures and as much higher for 1 (by at most 1.2 eV, or 11% of that one's binding against free atoms). It found 6 forms that the first hadn't, and missed 3. With a denser mesh (and a metal one layer thicker) or a wider sheet, the binding per atom of 12 clusters of four against free atoms moved by at most 0.09 eV (2%). Heaped less flat moved by at most 0.11 eV (10% of its mean size), but for one case whose new search missed the lowest heap, by 2.0 eV.", "doubts": ["Some of these results are doubtful; see the notes after them."], "energies_eV": {"heaped less flat, for the whole cluster (positive if flat is lower)": {"r²SCAN+rVV10": 0.11, "PBEsol": -0.01, "rev-vdW-DF2": 0.16}, "binding per atom, against lone adatoms": {"r²SCAN+rVV10": 0.73, "PBEsol": 0.76, "rev-vdW-DF2": 0.82}, "binding of the last atom, against a lone adatom": {"r²SCAN+rVV10": 1.19, "PBEsol": 1.17, "rev-vdW-DF2": 1.23}, "energy per atom over the bulk metal": {"r²SCAN+rVV10": 1.65, "PBEsol": 1.57, "rev-vdW-DF2": 1.43}, "binding per atom, against free atoms": {"r²SCAN+rVV10": 2.48, "PBEsol": 2.51, "rev-vdW-DF2": 2.17}, "binding against two clusters, of 3 and 2 atoms": {"r²SCAN+rVV10": 1.66, "PBEsol": 1.54, "rev-vdW-DF2": 1.53}}, "agreement_on_the_sign": {"heaped less flat, for the whole cluster (positive if flat is lower)": "too close to tell, as a value is within 0.05 eV of zero", "binding per atom, against lone adatoms": "all 3 methods agree"}, "structures_in_r²SCAN+rVV10": {"surface_cell_ang": [[14.16, 0.0], [7.08, 12.26]], "flat": {"shape": "planar", "raised_atoms": 0, "distances_between_neighbours_ang": [2.33, 2.33, 2.34, 2.34, 2.36, 2.36, 2.42], "each_atom's_nearest_in_the_slab_ang": ["Te 2.69", "Te 2.53", "Te 2.53", "Te 2.53", "Te 2.53"], "heights_over_the_clean_slab's_highest_atom_but_H_ang": [2.69, 2.15, 2.35, 2.35, 2.15], "largest_move_of_a_slab_atom_but_H_ang": 0.05, "bader_charge_e": 0.12, "atoms'_Hirshfeld_moments_muB": [0.1, 0.1, 0.1, 0.1, 0.1], "moment_of_the_cell_muB": 1.0, "highest_filled_and_lowest_empty_level_on_the_mesh_from_the_vacuum_eV": [-4.26, -4.04], "binding_within_the_cluster_lifted_off_and_frozen_eV": 9.21, "binding_of_that_frozen_cluster_to_the_slab_eV": 3.2, "distance_to_its_periodic_image_ang": 9.6, "atoms_from_its_middle_ang": ["Cu -0.63 -0.37 0.35", "Cu -1.89 1.54 -0.19", "Cu 0.46 1.67 0.01", "Cu 1.67 -0.43 0.01", "Cu 0.39 -2.40 -0.19"], "nearest_slab_atoms_ang": ["Te 0.83 2.53 -2.34", "Te 2.61 -0.55 -2.34", "Te 0.81 -3.63 -2.36", "Te -2.74 2.52 -2.36", "Te -0.99 -0.57 -2.31"]}, "heaped": {"shape": "three-dimensional", "raised_atoms": 1, "distances_between_neighbours_ang": [2.37, 2.37, 2.37, 2.37, 2.4, 2.4, 2.47], "each_atom's_nearest_in_the_slab_ang": ["Te 2.66, Te 2.87", "Te 3.26", "Te 2.63, Te 2.68, Te 2.73", "Te 2.66, Te 2.86", "Te 2.63, Te 2.68, Te 2.73"], "heights_over_the_clean_slab's_highest_atom_but_H_ang": [2.07, 3.12, 1.7, 2.06, 1.7], "largest_move_of_a_slab_atom_but_H_ang": 0.13, "bader_charge_e": 0.24, "atoms'_Hirshfeld_moments_muB": [0.1, 0.1, 0.1, 0.1, 0.1], "moment_of_the_cell_muB": 1.0, "highest_filled_and_lowest_empty_level_on_the_mesh_from_the_vacuum_eV": [-4.39, -4.2], "binding_within_the_cluster_lifted_off_and_frozen_eV": 8.82, "binding_of_that_frozen_cluster_to_the_slab_eV": 3.48, "distance_to_its_periodic_image_ang": 10.5, "atoms_from_its_middle_ang": ["Cu 1.71 0.44 -0.06", "Cu -0.40 0.23 0.99", "Cu 0.01 2.08 -0.43", "Cu 0.48 -1.70 -0.07", "Cu -1.80 -1.05 -0.43"], "nearest_slab_atoms_ang": ["Te -1.91 -3.05 -2.14", "Te 1.69 3.17 -2.14", "Te 1.63 -2.98 -2.09", "Te 3.39 0.08 -2.09", "Te -3.63 0.03 -2.07", "Te -1.84 3.13 -2.07", "Te -0.09 0.05 -2.26"]}}, "lone_adatom": {"binding_against_the_free_atom_eV": {"r²SCAN+rVV10": 1.75, "PBEsol": 1.75, "rev-vdW-DF2": 1.35}, "in_r²SCAN+rVV10": {"each_atom's_nearest_in_the_slab_ang": ["Te 2.47, Te 2.47, Te 2.47"], "heights_over_the_clean_slab's_highest_atom_but_H_ang": [1.22], "largest_move_of_a_slab_atom_but_H_ang": 0.13, "bader_charge_e": 0.14, "atoms'_Hirshfeld_moments_muB": [0.2], "moment_of_the_cell_muB": 1.0, "highest_filled_and_lowest_empty_level_on_the_mesh_from_the_vacuum_eV": [-4.09, -3.74]}}, "free_atom's_unpaired_electrons": {"r²SCAN+rVV10": 1.0, "PBEsol": 1.0, "rev-vdW-DF2": 1.0, "HSE06+D3(BJ)": 1.0}, "bulk_metal_cohesive_energy_eV": {"r²SCAN+rVV10": 4.14, "PBEsol": 4.08, "rev-vdW-DF2": 3.6}, "clean_slab_in_r²SCAN+rVV10": {"band_edges_from_the_vacuum_on_a_3x3_mesh_through_Gamma_eV": [-5.07, -3.9]}, "other_runs": "Those of the lone adatom, the clean slab and the other references are in this pair's record of two atoms, and each smaller cluster's in its own.", "notes_on_the_results": {"doubts": ["The program questioned the state or energy of the flat cluster in r²SCAN+rVV10 (unconfirmed_state) and the heaped cluster in PBEsol (unconfirmed_state)."]}, "run_times": ["relaxations with a learned potential, and not DFT, 5 runs (53 atoms): 1 to 21 s each on one shared H100.", "search for a cluster's structures on the learned potential PET-MAD-S v1.6.0 (53 atoms): 162 s on 8 vCPUs (Intel Xeon).", "search for a cluster's structures on the learned potential PET-OMat-S v1.0.0 (53 atoms): 175 s on 8 vCPUs (Intel Xeon).", "r²SCAN+rVV10 points of a first look at a cluster, in the DFT code, 10 runs (53 atoms): 117 to 272 s each on 8 vCPUs (AMD EPYC, AMD EPYC 9755, Intel Xeon).", "r²SCAN+rVV10 points of a first look at a cluster (first steps chosen on PET-MAD-S v1.6.0, corrected to them), in the DFT code, 6 runs (53 atoms): 176 to 275 s each on 8 vCPUs (AMD EPYC, AMD EPYC 9755, Intel Xeon).", "r²SCAN+rVV10 points of a first look at a cluster (first steps chosen on PET-OMat-S v1.0.0, corrected to them), in the DFT code, 5 runs (53 atoms): 171 to 328 s each on 8 vCPUs (AMD EPYC, AMD EPYC 9755, Intel Xeon).", "r²SCAN+rVV10 points that relax a cluster (first steps chosen on PET-MAD-S v1.6.0, corrected to them), in the DFT code, 4 runs (53 atoms): 60 to 319 s each on 8 vCPUs (AMD EPYC, AMD EPYC 9755, Intel Xeon).", "r²SCAN+rVV10 points that relax a cluster, in the DFT code, 2 runs (53 atoms): 215 to 300 s each on 8 vCPUs (AMD EPYC 9755, Intel Xeon).", "r²SCAN+rVV10 points that relax a cluster, with the search for lower states (first steps chosen on PET-OMat-S v1.0.0, corrected to them), in the DFT code, 2 runs (53 atoms): 1,184 to 1,853 s each on 16 vCPUs (Intel Xeon).", "r²SCAN+rVV10 points that relax a cluster, with the search for lower states (first steps chosen on PET-MAD-S v1.6.0, corrected to them), in the DFT code (53 atoms): 786 s on 16 vCPUs (AMD EPYC 9755).", "PBEsol points that relax a cluster, with the search for lower states (first steps chosen on PET-OMat-S v1.0.0, corrected to them), in the DFT code (53 atoms): 279 s on 16 vCPUs (AMD EPYC).", "rev-vdW-DF2 points that relax a cluster, with the search for lower states (first steps chosen on PET-OMat-S v1.0.0, corrected to them), in the DFT code (53 atoms): 500 s on 16 vCPUs (Intel Xeon).", "r²SCAN+rVV10 single points of a cluster lifted off its slab, with the search for lower states, in the DFT code, 2 runs (5 atoms): 139 to 199 s each on 8 vCPUs (AMD EPYC 9755).", "PBEsol points that relax a cluster, with the search for lower states (first steps chosen on PET-MAD-S v1.6.0, corrected to them), in the DFT code (53 atoms): 479 s on 16 vCPUs (AMD EPYC).", "rev-vdW-DF2 points that relax a cluster, with the search for lower states (first steps chosen on PET-MAD-S v1.6.0, corrected to them), in the DFT code (53 atoms): 559 s on 16 vCPUs (AMD EPYC)."]}